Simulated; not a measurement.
{"title": "Ordered monolayers of R–PO(OH)₂ (R = 11-aminoundecyl) on bare Cu₂O(111)", "method": "Plane-wave PAW DFT in VASP 6.6.1, at 0 K with no vibrations. rev-vdW-DF2 relaxed the structures, and r²SCAN+rVV10, optB88-vdW and BEEF-vdW are single points on those. The three vdW-DFs use VASP's recommended PAW datasets at 500 eV, and r²SCAN+rVV10 harder ones at 600 eV. The single points have real-space projectors, a dipole correction and on a metal a finer mesh of k-points than the relaxations. Smearing is Gaussian, of 0.15 eV on a metal and otherwise 0.03, and energies are extrapolated to none. At each density, rigid molecules with extended chains were packed from random starts, the learned potential PET-MAD-S with D3 relaxed and varied the best of those, and DFT relaxed the lowest few. The free molecule is the lowest of up to four conformers, with its chain extended. A second search on the potential began from the lowest arrangements of the heads and their protons that it had found with ethyl tails.", "known_errors": "This kind of calculation missed our marks against measured monolayers, each of which was compared at its measured density, or else at the one with the lowest energy per molecule. For 33 layers the change of work function was off by 0.5 to 0.6 eV (69 to 87%, by the functional), mostly too negative, which is about as poor as guessing one value. Only 8 of those were measured from a clean face, and there rev-vdW-DF2 was off by 0.4 eV (56%). The tilts of 22 were off by 23° (109%), mostly too large. The thicknesses of 13 were off by 18%, and the densities of 18 by 19%, both mostly too small. The energies are unchecked. A second, harder search of 55 random layers found a packing over 0.1 eV lower for 3 of them, by up to 0.3 eV (16%). It moved their changes of work function, which depend strongly on the packing, by about 0.14 eV (12%) on average, and by up to 1.6 eV. Finer k-points moved 16 layers' energies by at most 0.02 eV (0.3% on average). The layer is a perfect crystal with at most three molecules in its cell, on a flat face. So small a cell can space the heads unevenly, which overstates a layer's crowding. A real layer has disordered chains, domains and pinholes, and may rebuild the face, as thiolates do on Cu, Ag and Au by binding adatoms. The search started from the stated form of the head, with acidic protons free to move, so another form may be lower. No barrier to forming the layer, or to its falling apart, was calculated. The energies leave out the entropy that a gas loses on binding, and any solvent, so they don't by themselves say which density forms. ", "face": {"name": "bare Cu₂O(111)", "made": "The slab was cut from the bulk crystal, with 4 trilayers, of which the lowest 2 are held. Its back is bare and relaxed. It keeps the lattice constants of r²SCAN+rVV10, and was relaxed again in each layer's own cell.", "reference": "In some cells the clean face takes another form, which in rev-vdW-DF2 lowers its energy by 0.13 eV per nm², and changes its work function by -0.13 eV. The energies and changes of work function all count from that form, whose gain per area and vacuum level are from runs in one such cell.", "caveat": "This is the stoichiometric face, whose singly bonded Cu have sunk sideways, 1.6 Å from their sites, and move easily. A face without them may be more stable, and wasn't tried."}, "molecule": {"formula": "C₁₁H₂₆NO₃P", "smiles": "OP(=O)(O)CCCCCCCCCCCN", "R": "11-aminoundecyl"}, "equation": "R–PO(OH)₂ → RPO₃H* + H*", "notation": "* marks what is on the face, and a negative energy is downhill from the clean face and the gas. The H* is on one of the face's anions. A tilt is from the face's normal, and the thickness runs from the clean face's highest atom to each molecule's highest, both other than H, and is averaged over the cell's molecules. The change of work function is that of the vacuum level over the face, against that under the slab. It leaves out band bending.", "layers": [{"molecules_per_nm²": 4.84, "area_per_molecule_Å²": 20.7, "molecules_in_the_cell": 3, "k_points": "2×3", "energy_of_the_equation_per_molecule_eV": {"rev-vdW-DF2": -2.86, "r²SCAN+rVV10": -3.08, "optB88-vdW": -3.41, "BEEF-vdW": -2.18}, "energy_per_area_in_rev-vdW-DF2_eV_per_nm²": -13.9, "change_of_work_function_eV": {"rev-vdW-DF2": -1.6, "r²SCAN+rVV10": -1.61, "optB88-vdW": -1.59, "BEEF-vdW": -1.44}, "tilt_of_each_tail_degrees": [33, 33, 34], "thickness_Å": 15.3, "gauche_bonds_within_the_cell's_tails": 0, "each_molecule's_bonds_to_the_face_Å": ["none", "O–Cu 1.86", "O–Cu 1.91"], "packings_relaxed_with_the_potential": 480, "DFT's_other_packings_above_it_eV_per_molecule": [0.0, 0.06], "notes_on_the_results": {"doubts": ["Not every molecule has a bond to the face, going by distances.", "Protons moved as it relaxed. In each cell the molecules have given 2 to the face, where by the equation they give 3. The values are of the relaxed structure.", "One of the face's Cu has moved by 1.0 Å under the layer, and the values include that change of the face."]}}, {"molecules_per_nm²": 3.23, "area_per_molecule_Å²": 31.0, "molecules_in_the_cell": 1, "k_points": "3×3", "energy_of_the_equation_per_molecule_eV": {"rev-vdW-DF2": -3.03, "r²SCAN+rVV10": -3.18, "optB88-vdW": -3.52, "BEEF-vdW": -2.73}, "energy_per_area_in_rev-vdW-DF2_eV_per_nm²": -9.8, "change_of_work_function_eV": {"rev-vdW-DF2": -1.54, "r²SCAN+rVV10": -1.54, "optB88-vdW": -1.53, "BEEF-vdW": -1.38}, "tilt_of_each_tail_degrees": [52], "thickness_Å": 11.9, "gauche_bonds_within_the_cell's_tails": 0, "each_molecule's_bonds_to_the_face_Å": ["O–Cu 1.85"], "packings_relaxed_with_the_potential": 239, "DFT's_other_packings_above_it_eV_per_molecule": [0.03, 0.06], "notes_on_the_results": {"doubts": ["One of the face's Cu has moved by 1.4 Å under the layer, and the values include that change of the face."]}}], "between_the_densities": {"molecules_per_nm²_with_the_lowest_energy_per_molecule": {"rev-vdW-DF2": 3.23, "r²SCAN+rVV10": 3.23, "optB88-vdW": 3.23, "BEEF-vdW": 3.23}, "one_density_is_within_0.05_eV_of_the_lowest_in_every_method": true, "energy_of_each_added_molecule_eV": {"from 3.23 to 4.84 per nm²": {"rev-vdW-DF2": -2.5, "r²SCAN+rVV10": -2.9, "optB88-vdW": -3.2, "BEEF-vdW": -1.1}}, "note": "An added molecule's energy is a small difference between two layers, which magnifies their errors several times."}, "structure_of_one_layer": {"molecules_per_nm²": 3.23, "cell_Å": [[2.991, -5.181, 0.0], [2.991, 5.181, 0.0], [0.0, 0.0, 48.0]], "atoms_Å": ["O 3.50 1.74 1.00 held", "Cu 0.98 -0.50 2.22 held", "Cu 2.12 2.66 1.72 held", "Cu 1.95 -2.58 1.63 held", "Cu 3.38 0.08 1.69 held", "O 3.50 -1.71 2.11 held", "O 2.84 -4.79 3.47 held", "Cu 3.04 -1.50 3.91 held", "Cu 4.33 1.22 4.16 held", "Cu 1.33 1.23 4.21 held", "Cu 2.77 3.87 4.25 held", "O 2.84 2.11 4.84 held", "O 2.76 -1.36 5.78", "Cu 2.81 2.09 6.67", "Cu 1.28 -0.49 6.55", "Cu 4.25 -0.50 6.55", "Cu 2.77 -3.07 6.56", "O 5.75 0.37 7.25", "O 2.76 2.06 8.51", "Cu 2.70 5.43 9.11", "Cu 4.20 -2.24 8.97", "Cu 4.27 2.93 9.10", "Cu 2.74 0.26 8.92", "O 2.77 -1.38 9.81", "O 5.75 0.03 10.95", "P 4.77 0.09 12.13", "O 3.52 -0.78 12.06", "O 4.24 1.62 12.28", "C 5.71 -0.28 13.62", "C 6.82 0.73 13.93", "C 7.63 0.34 15.17", "C 8.66 1.39 15.57", "C 9.50 1.00 16.79", "C 10.56 2.04 17.15", "C 11.39 1.66 18.38", "C 12.44 2.71 18.74", "C 13.27 2.34 19.97", "C 14.37 3.37 20.27", "C 15.20 3.04 21.50", "N 16.31 3.99 21.65", "H 4.95 2.29 12.19", "H 4.98 -0.34 14.46", "H 6.12 -1.29 13.48", "H 6.38 1.74 14.09", "H 7.50 0.81 13.06", "H 8.13 -0.63 14.98", "H 6.94 0.16 16.02", "H 9.33 1.59 14.71", "H 8.15 2.35 15.77", "H 9.98 0.02 16.61", "H 8.83 0.85 17.66", "H 10.08 3.02 17.32", "H 11.24 2.18 16.28", "H 10.71 1.51 19.24", "H 11.89 0.69 18.20", "H 11.94 3.68 18.93", "H 13.12 2.87 17.88", "H 12.60 2.26 20.84", "H 13.73 1.35 19.82", "H 13.90 4.37 20.40", "H 15.05 3.45 19.40", "H 15.63 2.03 21.40", "H 14.52 3.00 22.39", "H 16.81 3.84 22.53", "H 15.95 4.95 21.66", "H 3.03 -1.14 10.84"]}, "run_times": ["rev-vdW-DF2 relaxation of a molecule in VASP, with the learned potential PET-MAD-S choosing the steps, 4 runs (42 atoms): 250 to 518 s each on 32 vCPUs (AMD EPYC, Intel Xeon).", "single points of a molecule in VASP, in rev-vdW-DF2, optB88-vdW, BEEF-vdW (42 atoms): 497 s on 32 vCPUs (AMD EPYC).", "single points of a molecule in VASP, in r²SCAN+rVV10 (42 atoms): 528 s on 32 vCPUs (Intel Xeon).", "search over packings with the learned potential PET-MAD-S and D3, 11 runs (87 to 174 atoms): 1,292 to 2,280 s each on 32 vCPUs (AMD EPYC, Intel Xeon).", "rev-vdW-DF2 relaxation in VASP, with the learned potential PET-MAD-S choosing the steps, 6 runs (66 to 174 atoms): 369 to 3,650 s each on 32 vCPUs (AMD EPYC, Intel Xeon).", "rev-vdW-DF2 relaxation in VASP, with the learned potential PET-MAD-S choosing the steps, 4 runs (24 to 48 atoms): 1,365 to 5,487 s each on 16 vCPUs (AMD EPYC, Intel Xeon).", "single points in VASP, in rev-vdW-DF2, optB88-vdW, BEEF-vdW, 2 runs (66 to 174 atoms): 644 to 1,652 s each on 32 vCPUs (AMD EPYC).", "single points in VASP, in r²SCAN+rVV10, 4 runs (24 to 174 atoms): 212 to 1,873 s each on 32 vCPUs (AMD EPYC, Intel Xeon).", "single points in VASP, in rev-vdW-DF2, with spin, 2 runs (66 to 174 atoms): 462 to 1,847 s each on 32 vCPUs (AMD EPYC).", "single points in VASP, in rev-vdW-DF2, optB88-vdW, BEEF-vdW, 2 runs (24 to 48 atoms): 1,366 to 2,192 s each on 16 vCPUs (AMD EPYC).", "search over packings with the learned potential PET-MAD-S and D3, 11 runs (37 to 66 atoms): 210 to 385 s each on 16 vCPUs (AMD EPYC, Intel Xeon)."]}